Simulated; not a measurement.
{"series": "Paramagnetic pairs with N on a site of O in rock-salt MgO, at the charge +3", "what_changes": "its partner (a small v is a vacancy)", "about": "These values are gathered from the members' own records, and the series may have further members that aren't given here. A pair of members is compared in the methods that have both. The methods disagree on it if two put it in opposite orders, each by more than any stated margin, and it's otherwise too close to tell if one is within that margin. Signs are counted likewise. A percentage is null where the mean size is within the margin. Agreement between methods doesn't show that they're right.", "quantities": [{"quantity": "the principal hyperfine coupling of ²⁵Mg, for the shell and along the axis where it's largest in HSE06, in MHz", "methods_and_checks": ["These are calculated by DFT in VASP, in HSE06, a dielectric-dependent PBE0, r²SCAN and PBEsol, all at HSE06's static structure, with no spin–orbit coupling. Even in the hybrids, a small isotropic part can be off by tens of per cent or more for that reason, as each record's tests on radicals show. Each cell has one k-point. For the same spin density a coupling goes as 1/S. Against measured couplings, HSE06's median error in size was 7% for nuclei other than transition-metal guests' own, which passed our check, and 39% for those, which missed it: d³ and d⁵ ions were too small, and the d⁷ and d⁸ ions of Co, Ni and Cu too large."], "members": [{"member": "Li_Mg, S = 1/2", "HSE06": -2.58, "DD-PBE0": -2.45, "r²SCAN": -2.59, "PBEsol": -3.03}, {"member": "N_O, S = 1/2", "HSE06": -15.9, "DD-PBE0": -15.5, "r²SCAN": -16.1, "PBEsol": -17.8}, {"member": "Na_Mg, S = 1/2", "HSE06": -9.9, "DD-PBE0": -9.76, "r²SCAN": -9.65, "PBEsol": -11.0}], "agreement": {"margin": 1.0, "all methods": {"on_each_member's_sign": {"agree": 3, "disagree": 0}, "on_each_pair's_order": {"agree": 3, "disagree": 0}}, "DD-PBE0 against HSE06": {"on_each_member's_sign": {"agree": 3, "disagree": 0}, "on_each_pair's_order": {"agree": 3, "disagree": 0}, "mean_difference": 0.223, "mean_absolute_difference_as_percent_of_the_mean_size": 2.4, "mean_absolute_difference_in_changes_between_members_as_percent_of_their_mean_size": 2.0}, "r²SCAN against HSE06": {"on_each_member's_sign": {"agree": 3, "disagree": 0}, "on_each_pair's_order": {"agree": 3, "disagree": 0}, "mean_difference": 0.0133, "mean_absolute_difference_as_percent_of_the_mean_size": 1.6, "mean_absolute_difference_in_changes_between_members_as_percent_of_their_mean_size": 3.4}, "PBEsol against HSE06": {"on_each_member's_sign": {"agree": 3, "disagree": 0}, "on_each_pair's_order": {"agree": 3, "disagree": 0}, "mean_difference": -1.15, "mean_absolute_difference_as_percent_of_the_mean_size": 12.2, "mean_absolute_difference_in_changes_between_members_as_percent_of_their_mean_size": 10.9}}}, {"quantity": "the principal hyperfine coupling of ¹⁷O, for the shell and along the axis where it's largest in HSE06, in MHz", "methods_and_checks": ["These are calculated by DFT in VASP, in HSE06, a dielectric-dependent PBE0, r²SCAN and PBEsol, all at HSE06's static structure, with no spin–orbit coupling. Even in the hybrids, a small isotropic part can be off by tens of per cent or more for that reason, as each record's tests on radicals show. Each cell has one k-point. For the same spin density a coupling goes as 1/S. Against measured couplings, HSE06's median error in size was 7% for nuclei other than transition-metal guests' own, which passed our check, and 39% for those, which missed it: d³ and d⁵ ions were too small, and the d⁷ and d⁸ ions of Co, Ni and Cu too large."], "members": [{"member": "Li_Mg, S = 1/2", "HSE06": -78.2, "DD-PBE0": -80.9, "r²SCAN": -86.0, "PBEsol": -66.9}, {"member": "N_O, S = 1/2", "HSE06": -6.8, "DD-PBE0": -6.39, "r²SCAN": -7.56, "PBEsol": -8.03}, {"member": "Na_Mg, S = 1/2", "HSE06": -80.5, "DD-PBE0": -84.7, "r²SCAN": -84.9, "PBEsol": -64.7}], "agreement": {"margin": 1.0, "all methods": {"on_each_member's_sign": {"agree": 3, "disagree": 0}, "on_each_pair's_order": {"agree": 2, "disagree": 1}}, "DD-PBE0 against HSE06": {"on_each_member's_sign": {"agree": 3, "disagree": 0}, "on_each_pair's_order": {"agree": 3, "disagree": 0}, "mean_difference": -2.16, "mean_absolute_difference_as_percent_of_the_mean_size": 4.4, "mean_absolute_difference_in_changes_between_members_as_percent_of_their_mean_size": 6.3}, "r²SCAN against HSE06": {"on_each_member's_sign": {"agree": 3, "disagree": 0}, "on_each_pair's_order": {"agree": 2, "disagree": 1}, "mean_difference": -4.32, "mean_absolute_difference_as_percent_of_the_mean_size": 7.8, "mean_absolute_difference_in_changes_between_members_as_percent_of_their_mean_size": 9.6}, "PBEsol against HSE06": {"on_each_member's_sign": {"agree": 3, "disagree": 0}, "on_each_pair's_order": {"agree": 2, "disagree": 1}, "mean_difference": 8.62, "mean_absolute_difference_as_percent_of_the_mean_size": 17.1, "mean_absolute_difference_in_changes_between_members_as_percent_of_their_mean_size": 23.1}}}]}